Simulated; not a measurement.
{"material": "amorphous Si₆₃La₃₇ oxynitride with 15% N", "family": "silicate, aluminate and oxynitride glasses", "design": {"Al": 0, "Mg": 0, "Sr": 0, "La": 37, "Y": 0, "Sc": 0, "Ta": 0, "Ti": 0, "nitrogen": 15}, "nominal_atomic_percent": {"Si": 23.43, "La": 13.76, "O": 53.38, "N": 9.42}, "method": "One small cell of this glass, which a learned potential quenched from the melt. r²SCAN in the DFT code relaxed the atoms without spin, in a cell whose volume the potential had set, and HSE06 was run on the result. A gap lies between a cell's highest filled and lowest empty levels at Γ, so tail and defect states count. The formation energy is from the elements' crystals and O₂ and N₂ molecules, with no correction. The quench is many orders of magnitude faster than any real melt's, and the glass has no hydrogen or pores, so a deposited film may be denser or lighter. This composition may crystallise, unmix or lose nitrogen when it is really melted.", "check_against_measurements": "None of these values has been checked against measurements.", "atoms_in_the_cell": {"La": 11, "N": 7, "O": 42, "Si": 18}, "shows_crystalline_order": false, "formation_energy_ev_per_atom": -2.952, "r2scan_gap_ev": 3.568, "hse06_gap_ev": 4.886, "relaxation": {"converged": true, "steps": 8, "energy_change_ev": -0.122, "largest_force_left_ev_per_angstrom": 0.042}, "structure_from_the_learned_potential": {"cubic_cell_side_angstrom": 10.401, "positions_angstrom": {"La": [[9.61, 3.406, 5.907], [9.216, 4.636, 0.402], [6.149, 3.215, 4.02], [6.081, 7.086, 2.895], [2.413, 1.172, 4.578], [8.805, 9.96, 4.885], [0.832, 7.99, 7.467], [5.321, 1.354, 7.416], [1.022, 2.214, 9.083], [2.82, 5.485, 0.549], [9.532, 9.117, 0.918]], "N": [[6.904, 7.794, 8.729], [2.284, 9.765, 2.917], [2.482, 7.599, 4.78], [7.326, 5.355, 8.899], [9.635, 5.614, 4.46], [4.995, 9.905, 9.001], [7.218, 9.53, 0.476]], "O": [[1.545, 3.196, 6.852], [2.789, 10.382, 0.337], [6.252, 6.478, 0.775], [9.184, 9.108, 7.177], [0.386, 2.281, 4.025], [6.623, 3.676, 1.788], [8.3, 2.251, 4.033], [3.153, 1.351, 8.545], [9.496, 1.238, 6.927], [0.129, 8.061, 3.341], [6.669, 9.977, 3.031], [2.582, 7.79, 1.019], [7.413, 0.153, 8.357], [5.051, 8.672, 4.535], [5.674, 1.356, 1.143], [7.876, 7.788, 4.457], [6.475, 2.889, 9.529], [4.193, 7.337, 6.765], [4.632, 6.259, 9.193], [4.715, 1.068, 3.84], [2.41, 4.892, 5.106], [6.898, 5.409, 4.595], [9.917, 0.136, 9.369], [6.521, 0.291, 5.564], [9.586, 7.018, 9.05], [9.432, 6.521, 1.768], [0.85, 9.685, 5.199], [3.949, 2.782, 5.684], [4.28, 3.632, 0.526], [3.564, 9.951, 6.014], [4.049, 5.844, 3.195], [4.733, 9.241, 1.673], [1.051, 4.136, 10.272], [7.013, 3.234, 6.932], [1.441, 5.866, 2.891], [9.051, 3.423, 8.612], [9.512, 0.324, 2.647], [2.259, 9.278, 8.459], [9.589, 2.768, 1.608], [8.469, 6.358, 6.686], [3.86, 4.731, 7.302], [2.203, 6.366, 8.43]], "Si": [[9.02, 0.108, 7.998], [8.2, 6.763, 8.252], [5.623, 10.24, 4.305], [3.354, 10.223, 9.179], [6.196, 6.47, 9.591], [10.281, 6.411, 3.153], [9.559, 1.943, 2.97], [8.21, 6.305, 5.047], [3.061, 9.251, 1.506], [2.915, 3.886, 6.286], [2.673, 6.044, 3.998], [7.439, 3.704, 8.423], [6.059, 10.22, 1.47], [3.8, 8.423, 5.607], [3.687, 6.245, 7.866], [5.716, 2.939, 0.65], [6.564, 9.405, 9.283], [1.465, 8.784, 3.979]]}}, "structure_relaxed_by_dft": {"cubic_cell_side_angstrom": 10.401, "positions_angstrom": {"La": [[9.607, 3.382, 5.883], [9.122, 4.615, 0.449], [6.13, 3.219, 3.936], [6.001, 7.126, 2.858], [2.392, 1.138, 4.695], [8.768, 9.945, 4.882], [0.869, 8.017, 7.441], [5.322, 1.377, 7.454], [0.998, 2.258, 9.144], [2.802, 5.504, 0.548], [9.532, 9.111, 0.911]], "N": [[6.912, 7.811, 8.733], [2.277, 9.794, 2.961], [2.503, 7.59, 4.774], [7.323, 5.368, 8.861], [9.612, 5.587, 4.416], [4.972, 9.927, 9.038], [7.19, 9.532, 0.486]], "O": [[1.548, 3.208, 6.876], [2.77, 0.009, 0.377], [6.317, 6.466, 0.765], [9.145, 9.089, 7.137], [0.362, 2.234, 4.05], [6.727, 3.696, 1.704], [8.279, 2.257, 3.99], [3.125, 1.348, 8.561], [9.461, 1.213, 6.905], [0.145, 8.037, 3.365], [6.673, 10.058, 3.052], [2.662, 7.796, 1.089], [7.401, 0.148, 8.362], [5.039, 8.696, 4.536], [5.681, 1.407, 1.157], [7.868, 7.777, 4.369], [6.465, 2.898, 9.473], [4.236, 7.301, 6.752], [4.634, 6.293, 9.215], [4.658, 1.07, 3.849], [2.447, 4.892, 5.155], [6.884, 5.4, 4.5], [9.897, 0.09, 9.342], [6.492, 0.304, 5.574], [9.595, 7.005, 8.953], [9.562, 6.527, 1.7], [0.826, 9.647, 5.223], [3.938, 2.755, 5.729], [4.321, 3.68, 0.533], [3.523, 9.9, 6.101], [4.064, 5.789, 3.217], [4.73, 9.304, 1.71], [1.03, 4.17, 10.299], [7.081, 3.238, 6.894], [1.468, 5.825, 2.922], [9.059, 3.428, 8.635], [9.504, 0.294, 2.656], [2.23, 9.259, 8.551], [9.644, 2.716, 1.589], [8.394, 6.366, 6.615], [3.903, 4.693, 7.348], [2.224, 6.347, 8.387]], "Si": [[9.004, 0.078, 7.975], [8.192, 6.786, 8.187], [5.599, 10.268, 4.31], [3.326, 10.239, 9.217], [6.212, 6.477, 9.583], [10.315, 6.398, 3.138], [9.564, 1.918, 2.958], [8.18, 6.297, 4.978], [3.059, 9.288, 1.55], [2.936, 3.876, 6.328], [2.692, 6.022, 4.024], [7.459, 3.717, 8.391], [6.062, 10.268, 1.488], [3.813, 8.405, 5.624], [3.72, 6.225, 7.867], [5.752, 2.973, 0.612], [6.547, 9.414, 9.283], [1.467, 8.778, 3.994]]}}, "run_times": ["a learned potential's quench at 7 K/ps in LAMMPS, 4 melts to a run, 4 runs (398 to 403 atoms): 3,577 to 3,659 s each on 4 vCPUs (AMD EPYC).", "a learned potential's quench of 6 small cells in LAMMPS (78 atoms): 197 s on 4 vCPUs (AMD EPYC).", "r²SCAN relaxation, 6 runs (78 atoms): 40 to 84 s each on 16 vCPUs (Intel Xeon).", "r²SCAN single point, 6 runs (78 atoms): 7 to 11 s each on 16 vCPUs (Intel Xeon).", "HSE06 single point, 6 runs (78 atoms): 16 to 42 s each on 16 vCPUs (AMD EPYC, Intel Xeon)."]}